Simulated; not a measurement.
{"material": "P6₃/mcm Hf₅Si₃(10-10) on Pm-3m SrTiO₃(110)", "family": "metals on semiconductors and insulators", "design": {"substrate": "SrTiO3", "film": "Hf5Si3", "fit": 1}, "method": "One abrupt interface between two stoichiometric slabs in vacuum, at 0 K, with the film strained to the substrate. Indices are on the axes of each space group's standard setting. Each crystal was relaxed beforehand in r²SCAN+rVV10 in VASP. The learned potential PET-MAD ranked its faces and endings, and with D3 chose the arrangement, and but for magnetic metals and some other magnets set the film's thinning and inner displacements and each slab's far face, which DFT holds as they are. r²SCAN+rVV10 in our DFT code (PAW, 480 eV, dipole correction) relaxed up to 6 Å on each side of the interface, and the same atoms of each slab alone, for up to three pairs of endings. The values are those of the pair with the highest work of separation less the cost of its two cuts, which is the potential's less what the bare slabs gain in DFT. Band edges are those of the unstrained bulk crystals in HSE06, plus any spin–orbit shift from r²SCAN in VASP, lined up by the atoms' potentials in each slab's middle, and followed to the interface along any field there.", "check_against_measurements": {"summary": "The barriers were compared with published measurements on 249 pairs, whatever face was measured and with a pair's two barriers related by its measured gap, and were 0.45 eV off for electrons and 0.53 for holes (root mean square), with the largest misses on wide gaps. Their differences between two substrates under one metal beat predicting none, though for electrons only narrowly without the gaps of over 5 eV, but those between two metals on one substrate didn't: they were 0.44 eV off against 0.38, though 70% of those measured at 0.2 eV or more had the right sign. The works were compared with those of 62 pairs, mostly from liquid drops on ceramics or glass and then raised by 28% (the median by which the solid metals' calculated surface energies exceed their liquids' measured surface tensions), and were 0.76 J/m² too high on average, most of all on nitrides, SiC and diamond, and their differences were worse than predicting none (1.04 against 0.54 J/m²). The dipole is unchecked. Where two metals' barriers were calculated to differ by 0.65 eV or more, the measured difference was typically a third of that, so a ranking of metals is the calculation's, and may not hold in real contacts. The 25 electron barriers that were calculated at 0.6 eV or less, with 1.5 eV or more for holes, were 0.5 eV too low on average. About a fifth of the library was added after this comparison: most of its magnets, ordered alloys and semimetals, every crystal of over 24 atoms, and those with Pr, Nd or a noble gas. Eleven electron barriers with those metals, seven of them Cr's, were then 0.77 eV off, or 0.43 without Cr on BN, which was 2.2 eV too low. Three more were stopped unfinished.", "properties": {"electron barrier": {"bar": "missed, with an error in a change of substrate of 0.63 eV, against a bar of 0.40 and 1.31 for predicting no change", "least_change_taken_as_resolved": "0.65 eV"}, "hole barrier": {"bar": "missed, with an error in a change of substrate of 0.80 eV, against a bar of 0.40 and 1.71 for predicting no change", "least_change_taken_as_resolved": "0.8 eV"}}, "failed": {"a barrier's change between two metals on one substrate": "an error of 0.44 eV, against a bar of 0.40 and 0.38 for predicting no change", "work of separation": "an error in a change of 1.04 J/m², against a bar of 0.45 and 0.54 for predicting no change"}}, "known_limit": "Against measurements of liquid metals on crystals with a gap, this method's works of separation did worse than predicting no change. They are those of ideal, clean faces, and can be many times the measured ones, above all on diamond, SiC and nitrides.", "warnings": ["Nothing tests how far the two crystals would react in time, or whether this interface could be grown. Other faces, endings or oxygen contents can give very different values."], "caution": "Some of these results are doubtful; see the notes after them.", "substrate": {"formula": "SrTiO3", "space_group": "Pm-3m", "lattice_lengths_A": [3.902, 3.902, 3.902], "face": "(110)", "cells_in_the_ending": 1, "outer_planes_before_relaxing": "O, SrTiO at 1.4 Å, O₂ at 2.8 Å (the cut goes through a plane of O₂, and leaves it partly filled, with O)", "on_the_relaxed_bare_face": "each element's outermost atom lies at a depth of 0.0 Å for O, 1.0 Å for Ti and 1.0 Å for Sr", "hse06_gap_eV": 3.34, "r2scan_rvv10_gap_without_spin_orbit_coupling_eV": 2.27, "spin_orbit_coupling_included": true, "bare_ionisation_energy_eV": 7.16, "bare_electron_affinity_eV": 3.82}, "film": {"formula": "Hf5Si3", "space_group": "P6_3/mcm", "lattice_lengths_A": [7.846, 7.846, 5.456], "face": "(10-10)", "cells_in_the_ending": 1, "outer_planes_before_relaxing": "Hf₂, Hf₂ at 0.5 Å, Si₂ at 0.9 Å, Si₂ at 2.4 Å", "on_the_relaxed_bare_face": "each element's outermost atom lies at a depth of 0.0 Å for Hf and 0.6 Å for Si", "note": "The lattice lengths are the unstrained crystal's, and the bare levels the strained film's.", "bare_work_function_eV": 3.72}, "fit": "1 cell of Hf₅Si₃(10-10) on 2 of SrTiO₃(110), with [0001] along [1-10], in 43.1 Å² and 102 atoms; the film is strained by +1.1% and −0.5% in the plane and +0.1% along its normal", "values": {"electron_barrier_eV": 0.08, "hole_barrier_eV": 3.25, "work_of_separation_J_per_m2": 2.72, "shortest_distance_across_A": 2.07, "interface_dipole_eV": -0.19}, "standard_errors": {"electron_barrier_eV": 0.2, "hole_barrier_eV": 0.2, "interface_dipole_eV": 0.2}, "definitions": {"electron_barrier_eV": "The substrate's conduction edge less the Fermi level.", "hole_barrier_eV": "The Fermi level less the substrate's valence edge.", "work_of_separation_J_per_m2": "The energy to part the interface into two relaxed slabs, with the film still strained.", "shortest_distance_across_A": "The shortest distance between an atom of the substrate and one of the film.", "interface_dipole_eV": "How far joining raises the film's levels against the substrate's, from where a common vacuum level puts them.", "standard_errors": "Rough allowances for tied endings, a field in a slab, charge in r²SCAN's bands or a semimetal's gap on the k-mesh. They aren't statistical, and leave out the method's own error."}, "search": ["the learned potential PET-MAD, with D3's dispersion, relaxed 30 placings of 3 pairs of endings, and has a work of separation of 2.80 J/m² for this one", "SrTiO₃ ends, before relaxing and in one cell of its face, in O, SrTiO at 1.4 Å, O₂ at 2.8 Å (the cut goes through a plane of O₂, and leaves it partly filled, with O)", "Hf₅Si₃ ends, before relaxing and in one cell of its face, in Hf₂, Hf₂ at 0.5 Å, Si₂ at 0.9 Å, Si₂ at 2.4 Å"], "other_endings": ["in the same DFT with Hf₅Si₃ ending in Hf₂Si₂, Hf₂ at 1.7 Å, Hf₂ at 2.3 Å, Si₂ at 2.7 Å, which ranks 0.77 J/m² behind: electron barrier 0.10 eV, hole barrier 3.23 eV, dipole −0.09 eV and work of separation 1.95 J/m², with a bare work function of 3.84 eV for Hf₅Si₃ and Si–O nearest across (its joined cell's furthest atom, of O, moved 0.80 Å; less sure, for charge in r²SCAN's own bands)", "in the same DFT with Hf₅Si₃ ending in Si₂, Hf₂ at 0.4 Å, Hf₂ at 0.9 Å, Hf₂Si₂ at 2.7 Å, which ranks 0.81 J/m² behind: electron barrier 0.12 eV, hole barrier 3.22 eV, dipole +0.57 eV and work of separation 1.86 J/m², with a bare work function of 4.52 eV for Hf₅Si₃ and Si–O nearest across (its joined cell's furthest atom, of O, moved 0.65 Å; less sure, for charge in r²SCAN's own bands)"], "bonding": "shortest distance across 2.07 Å (Hf–O, the film's atom first); contacts within 1.17 times their covalent radii and 0.7 Å of both atoms' shortest: Hf–O 13.9 per nm² at 2.07–2.28 Å", "structure": {"cell_A": [[0.0, 5.518, 0.0], [-7.804, 0.0, 0.0], [0.0, 0.0, 46.08]], "symbols": "O Sr Ti O O O Sr Ti O O O Sr Ti O O O Sr Ti O O O Sr Ti O O O Sr Ti O O O Sr Ti O O O Sr Ti O O O Sr Ti O O O Sr Ti O O O Sr Ti O O O Sr Ti O O O Sr Ti O O O Sr Ti O O Hf Hf Si Si Hf Hf Hf Hf Si Si Si Si Hf Hf Hf Hf Hf Hf Si Si Hf Hf Hf Hf Si Si Si Si Hf Hf Hf Hf", "substrate_atoms": 70, "positions_from_the_learned_potential_A": [[-1.95, 4.44, 6.98], [-3.9, 0.07, 8.06], [-1.95, 3.03, 8.01], [-3.9, 2.6, 7.88], [-1.95, 1.2, 9.3], [-1.95, 3.96, 9.56], [-3.9, 2.79, 10.83], [-1.95, 0.07, 10.78], [-3.9, 5.5, 10.79], [-1.95, 4.14, 12.18], [-1.95, 1.38, 12.18], [-3.9, 0.0, 13.55], [-1.95, 2.76, 13.55], [-3.9, 2.76, 13.55], [-1.95, 1.38, 14.93], [-1.95, 4.14, 14.93], [-3.9, 2.76, 16.31], [-1.95, 0.0, 16.31], [-3.9, 0.0, 16.31], [-1.95, 4.14, 17.69], [-1.95, 1.38, 17.69], [-3.9, 0.0, 19.07], [-1.95, 2.76, 19.07], [-3.9, 2.76, 19.07], [-1.93, 1.43, 20.54], [-1.96, 4.17, 20.46], [-3.86, 2.76, 21.75], [-1.97, 5.5, 21.83], [-3.91, 0.05, 21.85], [-2.04, 4.08, 23.19], [-1.95, 1.3, 23.39], [-3.87, 0.03, 24.51], [-1.86, 2.76, 24.62], [-3.9, 2.63, 24.89], [-2.2, 4.3, 25.89], [-5.85, 4.44, 6.98], [-7.8, 0.07, 8.06], [-5.85, 3.03, 8.01], [-7.8, 2.6, 7.88], [-5.85, 1.2, 9.3], [-5.85, 3.96, 9.56], [-7.8, 2.79, 10.83], [-5.85, 0.07, 10.78], [-7.8, 5.5, 10.79], [-5.85, 4.14, 12.18], [-5.85, 1.38, 12.18], [0.0, 0.0, 13.55], [-5.85, 2.76, 13.55], [0.0, 2.76, 13.55], [-5.85, 1.38, 14.93], [-5.85, 4.14, 14.93], [0.0, 2.76, 16.31], [-5.85, 0.0, 16.31], [0.0, 0.0, 16.31], [-5.85, 4.14, 17.69], [-5.85, 1.38, 17.69], [0.0, 0.0, 19.07], [-5.85, 2.76, 19.07], [0.0, 2.76, 19.07], [-5.87, 1.39, 20.52], [-5.84, 4.11, 20.53], [-0.05, 2.75, 21.75], [-5.84, 0.0, 21.8], [-7.79, 5.48, 21.89], [-5.75, 4.18, 23.38], [-5.85, 1.32, 23.38], [-0.03, 5.46, 24.4], [-5.86, 2.75, 24.53], [-7.78, 2.82, 24.58], [-5.8, 2.99, 26.45], [-0.61, 2.94, 39.02], [-4.71, 0.18, 39.02], [-5.7, 2.94, 39.1], [-7.43, 0.18, 39.1], [-3.64, 2.94, 37.45], [-1.68, 0.18, 37.45], [-6.56, 4.32, 36.84], [-6.56, 1.56, 36.84], [-4.18, 0.18, 36.45], [-1.14, 2.94, 36.45], [-5.03, 2.94, 34.98], [-0.29, 0.18, 34.99], [-2.66, 4.32, 34.59], [-2.66, 1.56, 34.59], [-5.57, 0.18, 34.05], [-7.55, 2.94, 34.05], [-4.6, 2.94, 32.33], [-0.72, 0.18, 32.33], [-1.81, 2.94, 32.33], [-3.51, 0.17, 32.33], [-7.53, 2.92, 30.66], [-5.57, 0.18, 30.63], [-2.67, 4.32, 30.03], [-2.66, 1.56, 30.08], [-0.27, 0.19, 29.72], [-5.02, 2.91, 29.68], [-1.09, 2.91, 28.26], [-4.22, 0.24, 28.15], [-6.56, 4.33, 27.89], [-6.6, 1.54, 27.8], [-1.65, 0.12, 27.36], [-3.6, 2.95, 27.06]], "relaxed_positions_A": [[-1.95, 4.44, 6.98], [-3.9, 0.07, 8.06], [-1.95, 3.03, 8.01], [-3.9, 2.6, 7.88], [-1.95, 1.2, 9.3], [-1.95, 3.96, 9.56], [-3.9, 2.79, 10.83], [-1.95, 0.07, 10.78], [-3.9, 5.5, 10.79], [-1.95, 4.14, 12.18], [-1.95, 1.38, 12.18], [-3.9, 0.0, 13.55], [-1.95, 2.76, 13.55], [-3.9, 2.76, 13.55], [-1.95, 1.38, 14.93], [-1.95, 4.14, 14.93], [-3.9, 2.76, 16.31], [-1.95, 0.0, 16.31], [-3.9, 0.0, 16.31], [-1.95, 4.14, 17.69], [-1.95, 1.38, 17.69], [-3.9, 0.0, 19.07], [-1.95, 2.76, 19.07], [-3.9, 2.76, 19.07], [-1.93, 1.43, 20.54], [-1.96, 4.17, 20.46], [-3.88, 2.77, 21.77], [-1.97, 5.51, 21.81], [-3.91, 0.06, 21.85], [-2.08, 4.07, 23.21], [-1.95, 1.31, 23.4], [-3.86, 0.03, 24.5], [-1.87, 2.79, 24.59], [-3.91, 2.64, 24.89], [-2.2, 4.29, 25.93], [-5.85, 4.44, 6.98], [-7.8, 0.07, 8.06], [-5.85, 3.03, 8.01], [-7.8, 2.6, 7.88], [-5.85, 1.2, 9.3], [-5.85, 3.96, 9.56], [-7.8, 2.79, 10.83], [-5.85, 0.07, 10.78], [-7.8, 5.5, 10.79], [-5.85, 4.14, 12.18], [-5.85, 1.38, 12.18], [0.0, 0.0, 13.55], [-5.85, 2.76, 13.55], [0.0, 2.76, 13.55], [-5.85, 1.38, 14.93], [-5.85, 4.14, 14.93], [0.0, 2.76, 16.31], [-5.85, 0.0, 16.31], [0.0, 0.0, 16.31], [-5.85, 4.14, 17.69], [-5.85, 1.38, 17.69], [0.0, 0.0, 19.07], [-5.85, 2.76, 19.07], [0.0, 2.76, 19.07], [-5.88, 1.39, 20.51], [-5.84, 4.12, 20.52], [-0.01, 2.75, 21.76], [-5.84, 0.0, 21.81], [-7.8, 5.47, 21.9], [-5.74, 4.14, 23.35], [-5.85, 1.32, 23.36], [-0.04, 5.47, 24.38], [-5.85, 2.74, 24.56], [-7.8, 2.84, 24.58], [-5.77, 2.97, 26.49], [-0.59, 2.93, 39.08], [-4.69, 0.17, 39.07], [-5.67, 2.93, 39.16], [-7.4, 0.17, 39.16], [-3.61, 2.93, 37.5], [-1.66, 0.17, 37.5], [-6.54, 4.31, 36.9], [-6.54, 1.55, 36.9], [-4.16, 0.17, 36.51], [-1.11, 2.93, 36.51], [-5.0, 2.93, 35.04], [-0.27, 0.17, 35.04], [-2.63, 4.31, 34.64], [-2.63, 1.55, 34.64], [-5.55, 0.17, 34.1], [-7.52, 2.93, 34.1], [-4.57, 2.93, 32.38], [-0.69, 0.17, 32.38], [-1.79, 2.94, 32.38], [-3.48, 0.16, 32.38], [-7.49, 2.91, 30.73], [-5.57, 0.16, 30.71], [-2.66, 4.31, 30.07], [-2.63, 1.54, 30.13], [-0.26, 0.16, 29.76], [-4.99, 2.89, 29.71], [-1.07, 2.88, 28.32], [-4.21, 0.25, 28.24], [-6.55, 4.31, 27.92], [-6.59, 1.54, 27.85], [-1.67, 0.11, 27.41], [-3.61, 2.91, 27.09]], "largest_force_eV_per_A": 0.033}, "notes_on_the_results": {"warnings": ["SrTiO₃'s bare levels, and so the dipole, are those of its partly filled plane, and may be far from a real surface's. So may the line-up, where the crystals hardly bond.", "The Fermi level has reached r²SCAN's own conduction band, whose carriers hold it back, so the barriers are less sure. The edges are read just behind the relaxed atoms.", "The joined cell has rearranged, moving an atom of O in SrTiO₃ by 1.3 Å, and another search could end elsewhere."]}, "run_times": ["structure search with the learned potential PET-MAD and D3 (102 atoms): 330 s on 16 vCPUs (AMD EPYC).", "r²SCAN+rVV10 potentials and edges of a bulk crystal in our DFT code (5 atoms): 4 s on 16 vCPUs (AMD EPYC).", "HSE06 band edges of a bulk crystal in our DFT code (5 atoms): 5 s on 16 vCPUs (Intel Xeon).", "r²SCAN+rVV10 relaxation of a slab in our DFT code, 7 runs (32 to 102 atoms): 53 to 595 s each on 16 vCPUs (AMD EPYC, Intel Xeon).", "r²SCAN+rVV10 single point of a slab in our DFT code, 7 runs (32 to 102 atoms): 37 to 454 s each on 16 vCPUs (Intel Xeon)."]}